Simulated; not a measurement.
{"formula": "Ti6VIr5", "space_group": "Immm", "property": "magnetic ground state among collinear orders", "method": {"name": "r²SCAN", "program": "dft", "known_error": "On metals of V to Ni other than oxides and halides in our tests, it told rightly whether a magnet has a net moment or is an antiferromagnet in 82 of 96, made strong magnets' net moments 14% too large on average, and gave moments to 13 of 22 that have no magnetic order. Its competing phases and elements may have used any of our builds. Put on one zero, their energies agreed within 0.13 meV per atom in nine of ten, but about one magnetic run in fifty ended in another state."}, "notes": ["The values leave out spin–orbit coupling."], "structure": {"cell": {"a": 4.289, "b": 6.407, "c": 12.858}, "sites": [["Ti", "4g", 0, 0.2416, 0], ["Ti", "8l", 0, 0.2554, 0.3352], ["V", "2b", 0, 0.5, 0.5], ["Ir", "2c", 0.5, 0.5, 0], ["Ir", "4i", 0, 0, 0.1703], ["Ir", "4j", 0.5, 0, 0.3355]], "relaxed_in": "r²SCAN", "starting_structure": "a guess, made by putting other elements into a known structure and scaling its cell"}, "values": {"magnetic_order": "none", "kind_of_order_is_decided_in_this_method": true, "net_moment_μB_per_formula_unit": 0.0}, "ground_state": {"method": "r²SCAN", "program": "dft", "energy_above_hull_meV_per_atom": 7}, "notes_on_the_results": {"notes": ["No lower state came from starting with parallel spins."]}}